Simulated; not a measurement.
{"series": "Selective deposition: each precursor on a layer of aniline on bare Ru(10-10)", "what_changes": "the precursor", "about": "These values are gathered from the members' own records, and the series may have further members that aren't given here. A pair of members is compared in the methods that have both. The methods disagree on it if two put it in opposite orders, each by more than any stated margin, and it's otherwise too close to tell if one is within that margin. Signs are counted likewise. A percentage is null where the mean size is within the margin. Agreement between methods doesn't show that they're right.", "quantities": [{"quantity": "the whole precursor's adsorption energy on the full layer, in eV", "methods_and_checks": ["Plane-wave PAW DFT on slabs in the DFT code. Learned potentials proposed the structures, r²SCAN+rVV10 converged them, and any other method is a single point on those. Energies have no zero-point terms. Each member has the fastest of its searched reactions, by transition-state theory at 250 °C and 10 Pa, so the sort can change along the series. A product can fall back until its by-product leaves, or until a further step uses it up, which is assumed to take a second. An H atom that splits off an arriving molecule on a metal is assumed not to return. The layer is one packing in a small periodic cell, on an ideal slab, and a missing molecule repeats in every cell. A real layer has a range of gaps, and boundaries and dirt, and can spread aside to make room. A co-reactant can also change it, as by hydrolysing a silane's remaining ligands. So these numbers don't say whether a real film grows. No barrier in a layer has been checked against a measurement. Forty cases on layers were searched again, from another seed and with twice the effort. In r²SCAN+rVV10, 76 bound states moved by 0.06 eV on average (5% of the binding), and three were lower by 0.2 to 0.9 eV. 126 reactions' tops moved by 0.15 eV (13% of their mean distance from the gas's level): 12 were lower by 0.2 to 1.3 eV, and 14 higher by 0.2 to 1.0. So the fastest rate at 250 °C moved over a hundredfold on 17 of 75 faces. Both searches share their potentials and their rules for sites, and can miss the same path. These are calculated steps on ideal slabs, and no forecast of whether or where a film grows, even where the methods agree. A rule that we built on such steps called 22 of 50 published cases of selective deposition rightly (44%), where always saying “no selectivity” gets 25."], "members": [{"member": "Hf(NMe₂)₄ [tetrakis(dimethylamido)hafnium]", "r²SCAN+rVV10": -1.01, "rev-vdW-DF2": -0.87, "optB88-vdW": -1.23}, {"member": "HfCl₄ [hafnium tetrachloride]", "r²SCAN+rVV10": -0.84, "rev-vdW-DF2": -0.65, "optB88-vdW": -0.87}, {"member": "MoCl₅ [molybdenum pentachloride]", "note": "It's held by a transfer of charge, with no bond, and so this depends on its coverage.", "r²SCAN+rVV10": -2.1, "rev-vdW-DF2": -1.67, "optB88-vdW": -1.84}, {"member": "MoO₂Cl₂ [dichlorodioxomolybdenum]", "r²SCAN+rVV10": -1.12, "rev-vdW-DF2": -1.0, "optB88-vdW": -1.38}, {"member": "Ru(EtCp)₂ [bis(ethylcyclopentadienyl)ruthenium]", "r²SCAN+rVV10": -1.04, "rev-vdW-DF2": -0.91, "optB88-vdW": -1.27}, {"member": "Ru(tmm)(CO)₃ [tricarbonyl(trimethylenemethane)ruthenium]", "r²SCAN+rVV10": -0.7, "rev-vdW-DF2": -0.57, "optB88-vdW": -0.82}], "agreement": {"margin": 0.1, "all methods": {"on_each_member's_sign": {"agree": 6, "disagree": 0}, "on_each_pair's_order": {"agree": 12, "disagree": 0, "too_close_to_tell": 3}}, "rev-vdW-DF2 against r²SCAN+rVV10": {"on_each_member's_sign": {"agree": 6, "disagree": 0}, "on_each_pair's_order": {"agree": 12, "disagree": 0, "too_close_to_tell": 3}, "mean_difference": 0.19, "mean_absolute_difference_as_percent_of_the_mean_size": 16.7, "mean_absolute_difference_in_changes_between_members_as_percent_of_their_mean_size": 22.1}, "optB88-vdW against r²SCAN+rVV10": {"on_each_member's_sign": {"agree": 6, "disagree": 0}, "on_each_pair's_order": {"agree": 12, "disagree": 0, "too_close_to_tell": 3}, "mean_difference": -0.1, "mean_absolute_difference_as_percent_of_the_mean_size": 16.4, "mean_absolute_difference_in_changes_between_members_as_percent_of_their_mean_size": 41.9}}}, {"quantity": "the energy of the fastest reaction's top on the full layer, from the reactants, in eV"}, {"quantity": "the whole precursor's adsorption energy on the layer with one molecule missing, in eV", "methods_and_checks": ["Plane-wave PAW DFT on slabs in the DFT code. Learned potentials proposed the structures, r²SCAN+rVV10 converged them, and any other method is a single point on those. Energies have no zero-point terms. Each member has the fastest of its searched reactions, by transition-state theory at 250 °C and 10 Pa, so the sort can change along the series. A product can fall back until its by-product leaves, or until a further step uses it up, which is assumed to take a second. An H atom that splits off an arriving molecule on a metal is assumed not to return. The layer is one packing in a small periodic cell, on an ideal slab, and a missing molecule repeats in every cell. A real layer has a range of gaps, and boundaries and dirt, and can spread aside to make room. A co-reactant can also change it, as by hydrolysing a silane's remaining ligands. So these numbers don't say whether a real film grows. No barrier in a layer has been checked against a measurement. Forty cases on layers were searched again, from another seed and with twice the effort. In r²SCAN+rVV10, 76 bound states moved by 0.06 eV on average (5% of the binding), and three were lower by 0.2 to 0.9 eV. 126 reactions' tops moved by 0.15 eV (13% of their mean distance from the gas's level): 12 were lower by 0.2 to 1.3 eV, and 14 higher by 0.2 to 1.0. So the fastest rate at 250 °C moved over a hundredfold on 17 of 75 faces. Both searches share their potentials and their rules for sites, and can miss the same path. These are calculated steps on ideal slabs, and no forecast of whether or where a film grows, even where the methods agree. A rule that we built on such steps called 22 of 50 published cases of selective deposition rightly (44%), where always saying “no selectivity” gets 25."], "members": [{"member": "Hf(NMe₂)₄ [tetrakis(dimethylamido)hafnium]", "r²SCAN+rVV10": -1.34, "rev-vdW-DF2": -1.1, "optB88-vdW": -1.44}, {"member": "HfCl₄ [hafnium tetrachloride]", "r²SCAN+rVV10": -1.72, "rev-vdW-DF2": -1.43, "optB88-vdW": -1.6}, {"member": "MoCl₅ [molybdenum pentachloride]", "r²SCAN+rVV10": -3.48, "rev-vdW-DF2": -2.82, "optB88-vdW": -3.03}, {"member": "MoO₂Cl₂ [dichlorodioxomolybdenum]", "r²SCAN+rVV10": -2.57, "rev-vdW-DF2": -2.11, "optB88-vdW": -2.19}, {"member": "Ru(EtCp)₂ [bis(ethylcyclopentadienyl)ruthenium]", "r²SCAN+rVV10": -1.37, "rev-vdW-DF2": -1.11, "optB88-vdW": -1.42}, {"member": "Ru(tmm)(CO)₃ [tricarbonyl(trimethylenemethane)ruthenium]", "r²SCAN+rVV10": -0.94, "rev-vdW-DF2": -0.71, "optB88-vdW": -0.85}], "agreement": {"margin": 0.1, "all methods": {"on_each_member's_sign": {"agree": 6, "disagree": 0}, "on_each_pair's_order": {"agree": 14, "disagree": 0, "too_close_to_tell": 1}}, "rev-vdW-DF2 against r²SCAN+rVV10": {"on_each_member's_sign": {"agree": 6, "disagree": 0}, "on_each_pair's_order": {"agree": 14, "disagree": 0, "too_close_to_tell": 1}, "mean_difference": 0.357, "mean_absolute_difference_as_percent_of_the_mean_size": 18.7, "mean_absolute_difference_in_changes_between_members_as_percent_of_their_mean_size": 17.0}, "optB88-vdW against r²SCAN+rVV10": {"on_each_member's_sign": {"agree": 6, "disagree": 0}, "on_each_pair's_order": {"agree": 14, "disagree": 0, "too_close_to_tell": 1}, "mean_difference": 0.148, "mean_absolute_difference_as_percent_of_the_mean_size": 10.4, "mean_absolute_difference_in_changes_between_members_as_percent_of_their_mean_size": 24.3}}}, {"quantity": "the energy of the fastest reaction's top on the layer with one molecule missing, from the reactants, in eV"}]}